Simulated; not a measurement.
{"material": "Cmcm YSi(010) on P2₁/m Bi₂In₄S₉(101)", "family": "metals on semiconductors and insulators", "design": {"substrate": "Bi2In4S9", "film": "YSi", "fit": 1}, "method": "One abrupt interface between two stoichiometric slabs in vacuum, at 0 K, with the film strained to the substrate. Indices are on the axes of each space group's standard setting. Each crystal was relaxed beforehand in r²SCAN+rVV10 in VASP. The learned potential PET-MAD ranked its faces and endings, and with D3 chose the arrangement, and but for magnetic metals and some other magnets set the film's thinning and inner displacements and each slab's far face, which DFT holds as they are. r²SCAN+rVV10 in our DFT code (PAW, 480 eV, dipole correction) relaxed up to 6 Å on each side of the interface, and the same atoms of each slab alone, for up to three pairs of endings. The values are those of the pair with the highest work of separation less the cost of its two cuts, which is the potential's less what the bare slabs gain in DFT. Band edges are those of the unstrained bulk crystals in HSE06, plus any spin–orbit shift from r²SCAN in VASP, lined up by the atoms' potentials in each slab's middle, and followed to the interface along any field there.", "check_against_measurements": {"summary": "The barriers were compared with published measurements on 249 pairs, whatever face was measured and with a pair's two barriers related by its measured gap, and were 0.45 eV off for electrons and 0.53 for holes (root mean square), with the largest misses on wide gaps. Their differences between two substrates under one metal beat predicting none, though for electrons only narrowly without the gaps of over 5 eV, but those between two metals on one substrate didn't: they were 0.44 eV off against 0.38, though 70% of those measured at 0.2 eV or more had the right sign. The works were compared with those of 62 pairs, mostly from liquid drops on ceramics or glass and then raised by 28% (the median by which the solid metals' calculated surface energies exceed their liquids' measured surface tensions), and were 0.76 J/m² too high on average, most of all on nitrides, SiC and diamond, and their differences were worse than predicting none (1.04 against 0.54 J/m²). The dipole is unchecked. Where two metals' barriers were calculated to differ by 0.65 eV or more, the measured difference was typically a third of that, so a ranking of metals is the calculation's, and may not hold in real contacts. The 25 electron barriers that were calculated at 0.6 eV or less, with 1.5 eV or more for holes, were 0.5 eV too low on average. About a fifth of the library was added after this comparison: most of its magnets, ordered alloys and semimetals, every crystal of over 24 atoms, and those with Pr, Nd or a noble gas. Eleven electron barriers with those metals, seven of them Cr's, were then 0.77 eV off, or 0.43 without Cr on BN, which was 2.2 eV too low. Three more were stopped unfinished.", "properties": {"electron barrier": {"bar": "missed, with an error in a change of substrate of 0.63 eV, against a bar of 0.40 and 1.31 for predicting no change", "least_change_taken_as_resolved": "0.65 eV"}, "hole barrier": {"bar": "missed, with an error in a change of substrate of 0.80 eV, against a bar of 0.40 and 1.71 for predicting no change", "least_change_taken_as_resolved": "0.8 eV"}}, "failed": {"a barrier's change between two metals on one substrate": "an error of 0.44 eV, against a bar of 0.40 and 0.38 for predicting no change", "work of separation": "an error in a change of 1.04 J/m², against a bar of 0.45 and 0.54 for predicting no change"}}, "warnings": ["Only those faces of Bi₂In₄S₉ that have small cells were tried, so it may have one of lower energy.", "Nothing tests how far the two crystals would react in time, or whether this interface could be grown. Other faces, endings or oxygen contents can give very different values."], "caution": "Some of these results are doubtful; see the notes after them.", "substrate": {"formula": "Bi2In4S9", "space_group": "P2_1/m", "lattice_lengths_A": [11.127, 3.925, 16.244], "face": "(101)", "cells_in_the_ending": 1, "outer_planes_before_relaxing": "Bi, S at 1.3 Å, S₃ at 1.9 Å, InS at 2.1 Å", "on_the_relaxed_bare_face": "each element's outermost atom lies at a depth of 0.0 Å for Bi, 1.0 Å for S and 2.3 Å for In", "hse06_gap_eV": 2.3, "r2scan_rvv10_gap_without_spin_orbit_coupling_eV": 2.06, "spin_orbit_coupling_included": true, "bare_ionisation_energy_eV": 5.7, "bare_electron_affinity_eV": 3.39}, "film": {"formula": "YSi", "space_group": "Cmcm", "lattice_lengths_A": [4.276, 10.526, 3.837], "face": "(010)", "cells_in_the_ending": 1, "outer_planes_before_relaxing": "Y, Si at 0.7 Å, Si at 2.3 Å, Y at 3.0 Å", "on_the_relaxed_bare_face": "each element's outermost atom lies at a depth of 0.0 Å for Y and 0.6 Å for Si", "note": "The lattice lengths are the unstrained crystal's, and the bare levels the strained film's.", "bare_work_function_eV": 2.48}, "fit": "5 cells of YSi(010) on 1 of Bi₂In₄S₉(101), with [001] along [010], in 79.9 Å² and 150 atoms; the film is strained by +2.3% and −4.8% in the plane and +0.9% along its normal", "values": {"electron_barrier_eV": -0.11, "hole_barrier_eV": 2.41, "work_of_separation_J_per_m2": 1.69, "shortest_distance_across_A": 2.68, "interface_dipole_eV": -0.8}, "standard_errors": {"electron_barrier_eV": 0.11, "hole_barrier_eV": 0.11, "interface_dipole_eV": 0.11}, "definitions": {"electron_barrier_eV": "The substrate's conduction edge less the Fermi level.", "hole_barrier_eV": "The Fermi level less the substrate's valence edge.", "work_of_separation_J_per_m2": "The energy to part the interface into two relaxed slabs, with the film still strained.", "shortest_distance_across_A": "The shortest distance between an atom of the substrate and one of the film.", "interface_dipole_eV": "How far joining raises the film's levels against the substrate's, from where a common vacuum level puts them.", "standard_errors": "Rough allowances for tied endings, a field in a slab, charge in r²SCAN's bands or a semimetal's gap on the k-mesh. They aren't statistical, and leave out the method's own error."}, "search": ["the learned potential PET-MAD, with D3's dispersion, relaxed 32 placings, and has a work of separation of 1.81 J/m² for this one", "Bi₂In₄S₉ ends, before relaxing and in one cell of its face, in Bi, S at 1.3 Å, S₃ at 1.9 Å, InS at 2.1 Å", "YSi ends, before relaxing and in one cell of its face, in Y, Si at 0.7 Å, Si at 2.3 Å, Y at 3.0 Å"], "other_endings": [], "bonding": "shortest distance across 2.68 Å (Y–S, the film's atom first); contacts within 1.17 times their covalent radii and 0.7 Å of both atoms' shortest: Y–S 10.0 per nm² at 2.68–3.03 Å, Y–Bi 2.5 per nm² at 3.25 Å", "structure": {"cell_A": [[3.925, 0.0, 0.0], [0.0, 20.365, 0.0], [0.0, 0.0, 56.0]], "symbols": "Bi S S S S S In Bi In In S In S S S S S S In S In In Bi In S S S S S Bi Bi S S S S S In Bi In In S In S S S S S S In S In In Bi In S S S S S Bi Bi S S S S S In Bi In In S In S S S S S S In S In In Bi In S S S S S Bi Y Si Si Y Y Si Si Y Y Si Si Y Y Si Si Y Y Si Si Y Y Si Si Y Y Si Si Y Y Si Si Y Y Si Si Y Y Si Si Y Y Si Si Y Y Si Si Y Y Si Si Y Y Si Si Y Y Si Si Y", "substrate_atoms": 90, "positions_from_the_learned_potential_A": [[1.0, 9.02, 7.07], [2.97, 10.3, 8.16], [2.94, 0.69, 8.58], [2.94, 14.18, 8.67], [1.01, 7.14, 8.72], [0.97, 17.4, 8.82], [0.98, 19.78, 9.39], [0.98, 12.88, 9.99], [2.93, 16.35, 10.09], [2.96, 8.15, 10.33], [0.98, 3.59, 10.23], [2.94, 2.07, 10.88], [0.99, 9.54, 11.15], [0.98, 14.91, 11.55], [0.98, 0.34, 11.7], [2.95, 6.34, 12.04], [2.94, 12.1, 12.09], [2.94, 17.48, 12.35], [0.98, 4.58, 12.57], [2.94, 3.06, 13.32], [0.98, 18.75, 13.35], [0.98, 10.61, 13.45], [2.94, 14.17, 13.63], [2.94, 7.15, 14.48], [2.94, 9.58, 14.73], [2.94, 20.08, 14.74], [0.98, 12.78, 14.89], [0.98, 5.74, 15.03], [0.98, 17.09, 15.4], [0.98, 1.9, 15.7], [2.94, 18.33, 16.74], [2.94, 3.14, 17.04], [2.94, 14.49, 17.4], [2.94, 7.45, 17.55], [0.98, 0.15, 17.7], [0.98, 10.65, 17.7], [0.98, 13.08, 17.95], [0.98, 6.06, 18.81], [2.94, 9.62, 18.99], [2.94, 1.48, 19.08], [0.98, 17.18, 19.11], [2.94, 15.57, 19.86], [0.98, 2.76, 20.04], [0.98, 8.13, 20.37], [0.98, 13.86, 20.41], [2.94, 19.99, 20.88], [2.94, 5.36, 20.92], [2.94, 10.72, 21.24], [0.98, 18.28, 21.43], [2.94, 16.68, 22.17], [0.98, 12.01, 22.21], [0.98, 3.87, 22.3], [2.94, 7.43, 22.48], [2.94, 0.41, 23.33], [2.94, 2.84, 23.58], [2.94, 13.33, 23.59], [0.98, 6.03, 23.74], [0.98, 19.36, 23.88], [0.98, 10.35, 24.25], [0.98, 15.52, 24.55], [2.94, 11.59, 25.59], [2.94, 16.76, 25.89], [2.94, 7.75, 26.25], [2.94, 0.71, 26.4], [0.98, 13.78, 26.55], [0.98, 3.91, 26.55], [0.98, 6.34, 26.8], [0.98, 19.68, 27.66], [2.94, 2.87, 27.84], [2.94, 15.1, 27.93], [0.98, 10.43, 27.96], [2.94, 8.89, 28.67], [0.98, 15.84, 29.53], [0.98, 1.35, 29.27], [0.98, 7.13, 29.24], [2.94, 13.09, 29.59], [2.95, 18.98, 29.81], [2.95, 3.84, 30.18], [0.98, 11.41, 30.29], [2.94, 9.97, 31.0], [0.98, 5.31, 30.95], [0.99, 17.82, 31.01], [2.95, 1.12, 31.59], [2.94, 14.28, 31.75], [2.94, 16.5, 32.81], [2.93, 8.25, 33.51], [0.98, 19.63, 32.72], [0.97, 12.97, 32.68], [0.98, 2.4, 33.26], [2.94, 5.75, 33.2], [2.93, 8.35, 48.93], [0.97, 6.31, 48.27], [2.93, 6.31, 46.72], [0.97, 4.27, 45.98], [2.94, 6.31, 43.7], [0.98, 8.35, 42.99], [2.94, 4.27, 41.41], [0.98, 6.31, 40.69], [2.94, 8.35, 38.39], [0.98, 6.26, 37.79], [2.94, 6.23, 36.35], [0.98, 4.19, 35.36], [2.93, 4.28, 48.93], [0.97, 2.24, 48.27], [2.93, 2.24, 46.72], [0.97, 0.2, 45.98], [2.94, 2.24, 43.7], [0.98, 4.27, 42.99], [2.94, 0.2, 41.41], [0.98, 2.24, 40.69], [2.94, 4.23, 38.46], [0.98, 2.2, 37.72], [2.94, 2.21, 36.28], [0.98, 0.31, 35.18], [2.93, 0.21, 48.93], [0.97, 18.53, 48.27], [2.93, 18.53, 46.72], [0.97, 16.49, 45.98], [2.94, 18.53, 43.7], [0.98, 0.2, 42.99], [2.94, 16.49, 41.41], [0.98, 18.53, 40.69], [2.94, 0.16, 38.4], [0.98, 18.53, 37.55], [2.94, 18.56, 36.07], [0.97, 16.55, 34.99], [2.93, 16.5, 48.93], [0.97, 14.46, 48.27], [2.93, 14.46, 46.72], [0.97, 12.42, 45.98], [2.94, 14.46, 43.7], [0.98, 16.49, 42.99], [2.94, 12.42, 41.41], [0.98, 14.46, 40.69], [2.94, 16.52, 38.34], [0.98, 14.5, 37.6], [2.94, 14.51, 36.09], [0.97, 12.44, 35.32], [2.93, 12.42, 48.93], [0.97, 10.39, 48.27], [2.93, 10.38, 46.72], [0.97, 8.35, 45.98], [2.94, 10.38, 43.7], [0.98, 12.42, 42.99], [2.94, 8.35, 41.41], [0.98, 10.38, 40.69], [2.94, 12.47, 38.4], [0.98, 10.41, 37.68], [2.94, 10.43, 36.2], [0.97, 8.27, 35.31]], "relaxed_positions_A": [[1.0, 9.02, 7.07], [2.97, 10.3, 8.16], [2.94, 0.69, 8.58], [2.94, 14.18, 8.67], [1.01, 7.14, 8.72], [0.97, 17.4, 8.82], [0.98, 19.78, 9.39], [0.98, 12.88, 9.99], [2.93, 16.35, 10.09], [2.96, 8.15, 10.33], [0.98, 3.59, 10.23], [2.94, 2.07, 10.88], [0.99, 9.54, 11.15], [0.98, 14.91, 11.55], [0.98, 0.34, 11.7], [2.95, 6.34, 12.04], [2.94, 12.1, 12.09], [2.94, 17.48, 12.35], [0.98, 4.58, 12.57], [2.94, 3.06, 13.32], [0.98, 18.75, 13.35], [0.98, 10.61, 13.45], [2.94, 14.17, 13.63], [2.94, 7.15, 14.48], [2.94, 9.58, 14.73], [2.94, 20.08, 14.74], [0.98, 12.78, 14.89], [0.98, 5.74, 15.03], [0.98, 17.09, 15.4], [0.98, 1.9, 15.7], [2.94, 18.33, 16.74], [2.94, 3.14, 17.04], [2.94, 14.49, 17.4], [2.94, 7.45, 17.55], [0.98, 0.15, 17.7], [0.98, 10.65, 17.7], [0.98, 13.08, 17.95], [0.98, 6.06, 18.81], [2.94, 9.62, 18.99], [2.94, 1.48, 19.08], [0.98, 17.18, 19.11], [2.94, 15.57, 19.86], [0.98, 2.76, 20.04], [0.98, 8.13, 20.37], [0.98, 13.86, 20.41], [2.94, 19.99, 20.88], [2.94, 5.36, 20.92], [2.94, 10.72, 21.24], [0.98, 18.28, 21.43], [2.94, 16.68, 22.17], [0.98, 12.01, 22.21], [0.98, 3.87, 22.3], [2.94, 7.43, 22.48], [2.94, 0.41, 23.33], [2.94, 2.84, 23.58], [2.94, 13.33, 23.59], [0.98, 6.03, 23.74], [0.98, 19.36, 23.88], [0.98, 10.35, 24.25], [0.98, 15.52, 24.55], [2.94, 11.59, 25.59], [2.94, 16.76, 25.89], [2.94, 7.75, 26.25], [2.94, 0.71, 26.4], [0.98, 13.78, 26.55], [0.98, 3.91, 26.55], [0.98, 6.34, 26.8], [0.98, 19.68, 27.66], [2.94, 2.87, 27.84], [2.94, 15.1, 27.93], [0.98, 10.43, 27.96], [2.94, 8.87, 28.7], [0.98, 15.89, 29.44], [0.98, 1.37, 29.22], [0.98, 7.14, 29.25], [2.94, 13.11, 29.59], [2.94, 18.98, 29.79], [2.94, 3.9, 30.14], [0.98, 11.43, 30.29], [2.94, 9.99, 31.0], [0.98, 5.32, 31.01], [0.98, 17.82, 31.02], [2.95, 1.14, 31.57], [2.94, 14.27, 31.77], [2.94, 16.5, 32.77], [2.94, 8.17, 33.45], [0.98, 19.68, 32.67], [0.98, 12.94, 32.67], [0.98, 2.4, 33.22], [2.94, 5.65, 33.27], [2.93, 8.34, 48.99], [0.97, 6.3, 48.32], [2.93, 6.3, 46.78], [0.97, 4.26, 46.04], [2.94, 6.3, 43.75], [0.98, 8.33, 43.04], [2.94, 4.26, 41.46], [0.98, 6.3, 40.75], [2.94, 8.35, 38.46], [0.98, 6.26, 37.82], [2.94, 6.21, 36.37], [0.98, 4.15, 35.39], [2.93, 4.27, 48.99], [0.97, 2.23, 48.32], [2.93, 2.23, 46.78], [0.97, 0.19, 46.04], [2.94, 2.22, 43.75], [0.98, 4.26, 43.04], [2.94, 0.19, 41.46], [0.98, 2.22, 40.75], [2.94, 4.22, 38.51], [0.98, 2.19, 37.76], [2.94, 2.21, 36.3], [0.98, 0.3, 35.2], [2.93, 0.19, 48.99], [0.97, 18.52, 48.32], [2.93, 18.52, 46.78], [0.97, 16.48, 46.04], [2.94, 18.52, 43.75], [0.98, 0.19, 43.04], [2.94, 16.48, 41.46], [0.98, 18.52, 40.75], [2.94, 0.15, 38.47], [0.98, 18.52, 37.61], [2.94, 18.56, 36.1], [0.98, 16.53, 35.08], [2.93, 16.48, 48.99], [0.97, 14.45, 48.32], [2.93, 14.44, 46.78], [0.97, 12.41, 46.04], [2.94, 14.44, 43.75], [0.98, 16.48, 43.04], [2.94, 12.41, 41.46], [0.98, 14.44, 40.75], [2.94, 16.51, 38.41], [0.98, 14.48, 37.66], [2.94, 14.51, 36.13], [0.98, 12.44, 35.35], [2.93, 12.41, 48.99], [0.97, 10.37, 48.32], [2.93, 10.37, 46.78], [0.97, 8.33, 46.04], [2.94, 10.37, 43.75], [0.98, 12.41, 43.04], [2.94, 8.33, 41.46], [0.98, 10.37, 40.75], [2.94, 12.45, 38.45], [0.98, 10.39, 37.72], [2.94, 10.4, 36.2], [0.98, 8.23, 35.27]], "largest_force_eV_per_A": 0.017}, "notes_on_the_results": {"known_limit": "Against measurements of liquid metals on crystals with a gap, this method's works of separation did worse than predicting no change. They are those of ideal, clean faces, and can be many times the measured ones, above all on diamond, SiC and nitrides. Bi₂In₄S₉'s gap here, which adds spin–orbit shifts from r²SCAN in VASP to HSE06's edges at a set of k-points, is probably wider than HSE06's own. ", "warnings": ["The slab of Bi₂In₄S₉ carries a field, by which its levels are put 0.68 eV lower at the interface than in its middle. The values are less sure for that.", "Alone, the slab of Bi₂In₄S₉ has states deep in its gap, as a face that isn't fully reconstructed does. Its bare levels, the dipole and the work may therefore be far from a real surface's, and so may the line-up where the crystals hardly bond.", "A negative barrier's size isn't reliable, since the edges were corrected after the charge had settled, and the k-mesh misses the band's extremum. It means that there is little or no barrier, and that the other is about the gap.", "The joined cell has rearranged, moving an atom of S in Bi₂In₄S₉ by 1.9 Å, and another search could end elsewhere.", "The crystals have begun to react or mix, and the values include that. These atoms have lost at least half of their shortest bonds to their own crystal, and are bonded to the other: 1 S of Bi₂In₄S₉ (from In to Y) and 1 Bi of Bi₂In₄S₉ (from S to Y)."]}, "run_times": ["structure search with the learned potential PET-MAD and D3 (150 atoms): 373 s on 16 vCPUs (AMD EPYC).", "r²SCAN+rVV10 potentials and edges of a bulk crystal in our DFT code (30 atoms): 28 s on 16 vCPUs (AMD EPYC).", "HSE06 band edges of a bulk crystal in our DFT code (30 atoms): 12 s on 60 vCPUs (AMD EPYC).", "r²SCAN+rVV10 relaxation of a slab in our DFT code, 2 runs (90 to 150 atoms): 260 to 925 s each on 16 vCPUs (Intel Xeon).", "r²SCAN+rVV10 single point of a slab in our DFT code (150 atoms): 208 s on 60 vCPUs (AMD EPYC).", "r²SCAN+rVV10 single point of a slab in our DFT code (90 atoms): 113 s on 16 vCPUs (Intel Xeon).", "r²SCAN+rVV10 relaxation of a slab in our DFT code (60 atoms): 425 s on 16 vCPUs (Intel Xeon).", "r²SCAN+rVV10 single point of a slab in our DFT code (60 atoms): 135 s on 16 vCPUs (Intel Xeon)."]}